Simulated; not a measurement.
{"series": "Core-level shifts of the host's atoms around a guest on a site of Zn next to an interstitial Li in wurtzite ZnO", "what_changes": "the guest and the charge, and with them at times the shape or the kind of site", "about": "These values are gathered from the members' own records, and the series may have further members that aren't given here. A pair of members is compared in the methods that have both. The methods disagree on it if two put it in opposite orders, each by more than any stated margin, and it's otherwise too close to tell if one is within that margin. Signs are counted likewise. A percentage is null where the mean size is within the margin. Agreement between methods doesn't show that they're right.", "quantities": [{"quantity": "the O 1s shift of any O that is bonded to H, or else of the defect's own O, or else of the one whose bonds it changes most, or if our count of bonds finds none, of the one within 5.5 Å that has the largest initial-state shift, against its own site in the perfect crystal (or, if it's on none, the mean of the sites), in eV", "methods_and_checks": ["Each is a ΔSCF shift in VASP, with a whole core hole, on r²SCAN's structure in a cell of 140 sites, and is positive for a higher binding energy. A small v is a vacancy. This method missed its lab check: r²SCAN's shifts of hosts' atoms were a mean 56% off those measured for the same bonds at surfaces, at interfaces and in films, mostly too large at charged defects and too small at neutral ones, and its shifts of guests were 89% off. That of Si–H in silicon had the wrong sign, and no metal's line was checked."], "members": [{"member": "Ag_Zn–Li_i(0)", "note": "The O is on or near a site of its own, 2.2 Å from the nearest part of the defect, and has 3 Zn at 1.92 to 1.94 Å and 1 Ag at 2.16 Å.", "r²SCAN": -0.56, "HSE06": -0.57, "PBEsol": -0.49}, {"member": "Cu_Zn–Li_i(0)", "note": "The O is on or near a site of its own, 1.8 Å from the nearest part of the defect, and has 1 Cu at 1.85 Å, 3 Zn at 1.99 to 2.02 Å and 1 Li at 2.17 Å. Another O's initial-state shift in r²SCAN is the other way, -0.56 eV against this one's +0.33.", "r²SCAN": 0.3, "HSE06": 0.3, "PBEsol": 0.3}, {"member": "Li_Zn–Li_i(0)", "note": "The O is on or near a site of its own, 1.9 Å from the nearest part of the defect, and has 2 Li at 1.95 to 1.96 Å and 3 Zn at 1.97 to 2.00 Å.", "r²SCAN": -0.15, "HSE06": -0.15, "PBEsol": -0.17}, {"member": "Mg_Zn–Li_i(+1)", "note": "The O is on or near a site of its own, 1.9 Å from the nearest part of the defect, and has 1 Li at 1.93 Å, 1 Mg at 2.00 Å and 3 Zn at 2.03 to 2.06 Å.", "r²SCAN": 0.55, "HSE06": 0.58, "PBEsol": 0.48}, {"member": "Na_Zn–Li_i(0)", "note": "The O is on or near a site of its own, 1.9 Å from the nearest part of the defect, and has 1 Li at 1.87 Å, 3 Zn at 1.97 to 1.99 Å and 1 Na at 2.25 Å. Another O's initial-state shift in r²SCAN is the other way, +0.23 eV against this one's -0.41.", "r²SCAN": -0.25, "HSE06": -0.25, "PBEsol": -0.28}], "agreement": {"margin": 0.1, "all methods": {"on_each_member's_sign": {"agree": 5, "disagree": 0}, "on_each_pair's_order": {"agree": 9, "disagree": 0, "too_close_to_tell": 1}}, "HSE06 against r²SCAN": {"on_each_member's_sign": {"agree": 5, "disagree": 0}, "on_each_pair's_order": {"agree": 9, "disagree": 0, "too_close_to_tell": 1}, "mean_difference": 0.004, "mean_absolute_difference_as_percent_of_the_mean_size": 2.2, "mean_absolute_difference_in_changes_between_members_as_percent_of_their_mean_size": 2.9}, "PBEsol against r²SCAN": {"on_each_member's_sign": {"agree": 5, "disagree": 0}, "on_each_pair's_order": {"agree": 9, "disagree": 0, "too_close_to_tell": 1}, "mean_difference": -0.01, "mean_absolute_difference_as_percent_of_the_mean_size": 10.5, "mean_absolute_difference_in_changes_between_members_as_percent_of_their_mean_size": 11.2}}}]}